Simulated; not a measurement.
{"series": "Wet etching by water, helped by acetic acid, with 3 further water molecules: Si–NH₂, with NH₂ or OH on the centre", "what_changes": "the number of OH groups on the centre", "about": "These values are gathered from the members' own records, and the series may have further members that aren't given here. A pair of members is compared in the methods that have both. The methods disagree on it if two put it in opposite orders, each by more than any stated margin, and it's otherwise too close to tell if one is within that margin. Signs are counted likewise. A percentage is null where the mean size is within the margin. Agreement between methods doesn't show that they're right.", "quantities": [{"quantity": "the free-energy barrier at 25 °C, in kJ/mol, as the largest rise from the separate reactants, their complex or an intermediate", "methods_and_checks": ["Each cluster is a free molecule, whose name gives the bond that breaks after a dash, or as atoms 1 and 2 of its SMILES, and one step's rate isn't a film's etch rate. The functionals' values are def2-TZVPD single points by PySCF 2.15.1, in SMD water unless another continuum is named, on B3LYP-D4's structures, which a learned potential proposed, and with B3LYP-D4's vibrations. Any CCSD(T) is Psi4 1.11's DLPNO, with MP2's correction to the basis limit and ωB97M-V's solvation. The separate reactants are the cluster alone, and the etchant with its waters, each at 1 mol/L but for water, which is pure. Every method's barrier is along the path whose top is the lowest found by ωB97M-V, though it may start from a minimum beside that path, and every method's highest free energy is on that same path, which needn't be the lowest by the other methods. These calculations missed their check against measurements. ωB97M-V's barriers are 13 kJ/mol (17%) off on average for molecules in water, and order 49 of 53 clearly different pairs rightly, but its differences are about as far off as the measured ones are large. Against films' etch rates it's 27 kJ/mol (30%) off for Si, Ge and their compounds, and 44 (54%) too low for metals' oxides. It orders only 24 of 35 clear pairs of films rightly, and wrongly makes nitride faster than silica in dilute HF, and Ge slower than Si in H₂O₂.", "Water's own path also runs in such a bath, so a barrier above water's doesn't mean that this etchant slows the step."], "members": [{"member": "Si(NH₂)₃–NH₂", "note": "Associative.", "ωB97M-V": 37.3, "PBE0-D3(BJ)": 38.6, "r²SCAN-D4": 37.1, "LC-ωPBE-D3(BJ)": 43.9, "ωB97M-V in C-PCM": 38.7}, {"member": "Si(OH)₃–NH₂", "note": "Associative.", "ωB97M-V": 23.9, "PBE0-D3(BJ)": 22.4, "r²SCAN-D4": 14.7, "LC-ωPBE-D3(BJ)": 26.4, "ωB97M-V in C-PCM": 27.0}], "agreement": {"margin": 4.0, "all methods": {"on_each_member's_sign": {"agree": 2, "disagree": 0}, "on_each_pair's_order": {"agree": 1, "disagree": 0}}, "PBE0-D3(BJ) against ωB97M-V": {"on_each_member's_sign": {"agree": 2, "disagree": 0}, "on_each_pair's_order": {"agree": 1, "disagree": 0}, "mean_difference": -0.1, "mean_absolute_difference_as_percent_of_the_mean_size": 4.6, "mean_absolute_difference_in_changes_between_members_as_percent_of_their_mean_size": 20.9}, "r²SCAN-D4 against ωB97M-V": {"on_each_member's_sign": {"agree": 2, "disagree": 0}, "on_each_pair's_order": {"agree": 1, "disagree": 0}, "mean_difference": -4.7, "mean_absolute_difference_as_percent_of_the_mean_size": 15.4, "mean_absolute_difference_in_changes_between_members_as_percent_of_their_mean_size": 67.2}, "LC-ωPBE-D3(BJ) against ωB97M-V": {"on_each_member's_sign": {"agree": 2, "disagree": 0}, "on_each_pair's_order": {"agree": 1, "disagree": 0}, "mean_difference": 4.55, "mean_absolute_difference_as_percent_of_the_mean_size": 14.9, "mean_absolute_difference_in_changes_between_members_as_percent_of_their_mean_size": 30.6}, "ωB97M-V in C-PCM against ωB97M-V": {"on_each_member's_sign": {"agree": 2, "disagree": 0}, "on_each_pair's_order": {"agree": 1, "disagree": 0}, "mean_difference": 2.25, "mean_absolute_difference_as_percent_of_the_mean_size": 7.4, "mean_absolute_difference_in_changes_between_members_as_percent_of_their_mean_size": 12.7}}}, {"quantity": "the path's highest free energy above the separate reactants at 25 °C, in kJ/mol", "methods_and_checks": ["Each cluster is a free molecule, whose name gives the bond that breaks after a dash, or as atoms 1 and 2 of its SMILES, and one step's rate isn't a film's etch rate. The functionals' values are def2-TZVPD single points by PySCF 2.15.1, in SMD water unless another continuum is named, on B3LYP-D4's structures, which a learned potential proposed, and with B3LYP-D4's vibrations. Any CCSD(T) is Psi4 1.11's DLPNO, with MP2's correction to the basis limit and ωB97M-V's solvation. The separate reactants are the cluster alone, and the etchant with its waters, each at 1 mol/L but for water, which is pure. Every method's barrier is along the path whose top is the lowest found by ωB97M-V, though it may start from a minimum beside that path, and every method's highest free energy is on that same path, which needn't be the lowest by the other methods. These calculations missed their check against measurements. ωB97M-V's barriers are 13 kJ/mol (17%) off on average for molecules in water, and order 49 of 53 clearly different pairs rightly, but its differences are about as far off as the measured ones are large. Against films' etch rates it's 27 kJ/mol (30%) off for Si, Ge and their compounds, and 44 (54%) too low for metals' oxides. It orders only 24 of 35 clear pairs of films rightly, and wrongly makes nitride faster than silica in dilute HF, and Ge slower than Si in H₂O₂.", "Water's own path also runs in such a bath, so a barrier above water's doesn't mean that this etchant slows the step."], "members": [{"member": "Si(NH₂)₃–NH₂", "ωB97M-V": 25.3, "PBE0-D3(BJ)": 23.6, "r²SCAN-D4": 18.0, "LC-ωPBE-D3(BJ)": 25.4, "ωB97M-V in C-PCM": 38.7}, {"member": "Si(OH)₃–NH₂", "ωB97M-V": 23.9, "PBE0-D3(BJ)": 21.0, "r²SCAN-D4": 11.2, "LC-ωPBE-D3(BJ)": 26.4, "ωB97M-V in C-PCM": 27.0}], "agreement": {"margin": 4.0, "all methods": {"on_each_member's_sign": {"agree": 2, "disagree": 0}, "on_each_pair's_order": {"agree": 0, "disagree": 0, "too_close_to_tell": 1}}, "PBE0-D3(BJ) against ωB97M-V": {"on_each_member's_sign": {"agree": 2, "disagree": 0}, "on_each_pair's_order": {"agree": 0, "disagree": 0, "too_close_to_tell": 1}, "mean_difference": -2.3, "mean_absolute_difference_as_percent_of_the_mean_size": 9.3, "mean_absolute_difference_in_changes_between_members_as_percent_of_their_mean_size": null}, "r²SCAN-D4 against ωB97M-V": {"on_each_member's_sign": {"agree": 2, "disagree": 0}, "on_each_pair's_order": {"agree": 0, "disagree": 0, "too_close_to_tell": 1}, "mean_difference": -10.0, "mean_absolute_difference_as_percent_of_the_mean_size": 40.7, "mean_absolute_difference_in_changes_between_members_as_percent_of_their_mean_size": null}, "LC-ωPBE-D3(BJ) against ωB97M-V": {"on_each_member's_sign": {"agree": 2, "disagree": 0}, "on_each_pair's_order": {"agree": 0, "disagree": 0, "too_close_to_tell": 1}, "mean_difference": 1.3, "mean_absolute_difference_as_percent_of_the_mean_size": 5.3, "mean_absolute_difference_in_changes_between_members_as_percent_of_their_mean_size": null}, "ωB97M-V in C-PCM against ωB97M-V": {"on_each_member's_sign": {"agree": 2, "disagree": 0}, "on_each_pair's_order": {"agree": 0, "disagree": 0, "too_close_to_tell": 1}, "mean_difference": 8.25, "mean_absolute_difference_as_percent_of_the_mean_size": 33.5, "mean_absolute_difference_in_changes_between_members_as_percent_of_their_mean_size": null}}}]}